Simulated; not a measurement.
{"capacitor": "A film of wurtzite AlN (0001), 8 cation planes thick, at the polar bulk's lattice, between N-ended NbN(111) electrodes", "model": "It's a periodic stack at 0 K, which starts as one domain with abrupt, coherent interfaces, though the search may move their outermost anions. One slab of the electrode joins the film's top to the next image's bottom, which shorts the capacitor. The cell's area is 8.3 Å², each plane has 1 of the film's cations, and the electrodes are strained onto it. Unless a change is named, the film starts stoichiometric, in whole bilayers. Polarisation is counted from the flat, layered form's, so it points to the metal-polar face.", "method": "Plane-wave PAW DFT in VASP 6.6.1 at 520 eV, with 16 irreducible k-points, Gaussian smearing of 0.15 eV and no spin. For each face the learned potential PET-MAD proposed structures, from a basin-hopping search of the registry and the outermost atoms' places, at one orientation of the electrode. Where it found several low ones, they were ranked by three DFT steps each, in a film of 6 cation planes whose middle was held as in the bulk. The whole stack's atoms and its third cell vector were then relaxed in r²SCAN+rVV10, with PET-MAD proposing the steps. Every other method is a single point on that structure. A barrier is the distance from the Fermi level to the film's band edge, extrapolated to its outermost cations along the straight line of the electrostatic potential at its middle's atoms, whose slope is the field. In a polar (001) fluorite that line is fitted with a tail from each face, which falls to 31% a plane, so its field is the one that the middle would have without the faces' distortions. r²SCAN+rVV10's edges are those of a crystal that repeats the film's middle, on a Γ-centred mesh and without spin–orbit coupling. Each other method's edges are those, moved by its difference from r²SCAN+rVV10 in the bulk. r²SCAN+rVV10, PBEsol, LDA and RPBE, whose gaps are too small, are each self-consistent in the whole stack, as is TASK, whose gap is wider. The values with HSE06's edges keep r²SCAN+rVV10's potential and Fermi level in the stack. Here HSE06 is also self-consistent in the whole stack, electrode included, on a coarser mesh of 6 irreducible k-points. Its difference from r²SCAN+rVV10 on that mesh is added to r²SCAN+rVV10's values on the usual one. A hybrid isn't reliable in metals, so neither HSE06 value is a reference for the other. As a second code, Quantum ESPRESSO 7.5 repeats PBEsol on the same structure and k-points, with PseudoDojo's norm-conserving pseudopotentials at 84 Ry.", "known_errors": "These ideal interfaces miss our marks against measured ones, which are rough, oxidised and full of defects. Our 52 barriers with HSE06's edges are a mean of 0.6 eV (28%) off, counting three that we couldn't calculate as wholly wrong, and their changes between electrodes 0.47 eV (94%), with 71% of signs right. In GaN the Fermi level always came out too near the valence band, by up to 1.2 eV. In our own tests, HSE06 in the whole stack differed from its edges alone by a mean of 0.15 eV, and by up to 0.7 (25%). An electrode twice as thick moved two stacks' barriers by up to 0.07 eV (3%), and Quantum ESPRESSO matched VASP's PBEsol barriers to a mean of 0.01 eV (under 1%). Faces of nearly the same energy can have very different barriers, and the search can miss a lower one. Between HfO₂, Hf₀.₅Zr₀.₅O₂ and ZrO₂ on one electrode, beyond the usual shift between those films, 30% of the barriers differed by over 0.25 eV (14% of their mean), and the worst by 2.5 eV, which can reverse the change on switching. So such a difference may come from the face that was found, and not from the film or electrode.", "numerical_checks": "The relaxation took 4 DFT points, and left a largest force of 0.016 eV/Å. A single point with spin ended with no moment over 0.05 µB. A finer k-mesh moves PBEsol's barriers by up to 0.039 eV (0.9% of its gap), and the voltage across the film from -0.829 to -0.794 V (by 4%).", "doubts": ["Some of these results are doubtful; see the notes after them."], "the_film's_bulk": {"lattice": "stress-free", "atoms_in_its_cell": 4, "that_cell's_r²SCAN+rVV10_edges_A": [3.101, 3.101, 4.968], "angles_deg": [90.0, 90.0, 120.0], "gaps_eV": {"r²SCAN+rVV10": 4.93, "PBEsol": 4.22, "LDA": 4.32, "RPBE": 4.34, "TASK": 6.01, "HSE06": 5.67}, "the_polar_phase's_r²SCAN+rVV10_polarisation_across_the_film_uC_per_cm2": 135.2, "its_PBEsol_optical_permittivity": 4.7}, "the_electrodes": {"crystal": "rock-salt NbN", "face": "N-ended NbN(111)", "r²SCAN+rVV10_bulk_a_b_c_A": [4.403, 4.403, 4.403], "principal_strains_to_fit_the_film_percent": [-0.4, -0.4], "atomic_planes": 7, "atoms_in_its_first_plane": {"N": 1}}, "outcome_polarised_upwards": "It stays polar, with 98% of the bulk's polarisation across its middle.", "barriers_at_the_bottom_and_top_eV": {"HSE06's edges on r²SCAN+rVV10's line-up": {"for_electrons": [4.37, 3.36], "for_holes": [1.27, 2.28]}, "r²SCAN+rVV10": {"for_electrons": [4.28, 3.27], "for_holes": [0.62, 1.63]}, "PBEsol": {"for_electrons": [3.64, 2.81], "for_holes": [0.55, 1.38]}, "LDA": {"for_electrons": [3.75, 2.92], "for_holes": [0.54, 1.37]}, "RPBE": {"for_electrons": [3.74, 2.88], "for_holes": [0.56, 1.43]}, "TASK": {"for_electrons": [5.27, 4.13], "for_holes": [0.71, 1.85]}, "HSE06 in the whole stack": {"for_electrons": [4.66, 3.52], "for_holes": [0.98, 2.12]}, "PBEsol in Quantum ESPRESSO": {"for_electrons": [3.63, 2.79], "for_holes": [0.54, 1.38]}}, "upward_field_in_the_film_MV_per_cm": {"r²SCAN+rVV10": -5.8, "PBEsol": -4.8, "LDA": -4.8, "RPBE": -5.0, "TASK": -6.6, "HSE06 in the whole stack": -6.6, "PBEsol in Quantum ESPRESSO": -4.8}, "barriers_on_the_coarser_mesh_eV": {"r²SCAN+rVV10": {"for_electrons": [4.02, 3.11], "for_holes": [0.87, 1.79]}, "HSE06": {"for_electrons": [4.4, 3.36], "for_holes": [1.24, 2.28]}}, "notes_on_the_results": {"doubts": ["In this stack, the bottom electrode's planes 1 and 2, counted from the film, slid over the next by up to 1.8 Å, out of its crystal's stacking.", "The coarser k-mesh moves r²SCAN+rVV10's barriers by up to 0.26 eV (5% of its gap), so HSE06's difference from it there may not carry over to the usual one."]}, "run_times": ["search for an interface's structure with the learned potential PET-MAD, 2 runs (15 atoms): 65 to 67 s each on 32 vCPUs (AMD EPYC, Intel Xeon).", "first relaxation of a capacitor with the learned potential PET-MAD, 3 runs (19 to 23 atoms): 10 to 12 s each on 8 vCPUs (Intel Xeon).", "PBEsol single points of a capacitor, and of a crystal that repeats its film's middle, in Quantum ESPRESSO (23 atoms): 101 s on 32 vCPUs (AMD EPYC)."]}